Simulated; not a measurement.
{"reaction": "Ta((CH3)3CN)(N(CH3)2)3 + (CH3)3CNH2 → Ta((CH3)3CNH)((CH3)3CN)(N(CH3)2)2 + HN(CH3)2", "what": "Protolysis in the gas: the (CH3)3CNH of (CH3)3CNH2 takes the place of N(CH3)2 on Ta, and that leaves with its H.", "abbreviations": {"(CH3)3CN": "tert-butylimido, bound by N"}, "about": "One reaction of two uncharged molecules in the gas. The first is a precursor for atomic layer or chemical vapour deposition, a fragment of one or the product of its earlier exchanges, and the other a co-reactant, etchant, by-product or radical that it may meet. Such reactions run where doses overlap, and are only analogues of those on a surface. The reaction was listed by rule, so the same pair may react faster in another way, and its molecules may never have been made. Each is taken as a monomer, though some, such as BH3 and many of Al's, dimerise. Formulas show which atoms are joined, and no multiple bonds.", "method": {"program": "PySCF 2.15.1, in Gaussian basis sets with density fitting. Elements beyond Kr have scalar-relativistic core potentials, and lighter ones no relativity.", "search": "The learned potential OrbMol-v2 searched each molecule's shapes, conformers and spins. It sought the path from random guesses with the bonds half made, and by drawing the free molecules together, and followed each saddle down on both sides. Isomers of one complex are taken to interconvert freely.", "structures": "The lowest few forms of each molecule and the lowest path's saddles were relaxed in ωB97X-D3(BJ), in def2-TZVP with def2-SVP on C and H. So were that path's intermediates, and the reactants' complex and the deepest one where the potential binds them by over 34 kJ/mol, in one whole spin. That functional also gave the harmonic vibrations (by finite differences), the dipoles, the Mayer bond orders and the Hirshfeld charges, whose free atoms are spherical, spin-restricted Hartree–Fock ones.", "energies": "Single points on those structures in def2-TZVPD, with no counterpoise correction. ωB97M-V is the main method, and each molecule has the spin that is lowest in it. Open shells are unrestricted, and so is a singlet saddle, pair's complex or molecule with a partly filled d shell, where ωB97X-D3(BJ) finds that lower. Those states were tested for stability only in that functional, from which the others start. The d⁰ molecules of Cr, Ru and Os were tested too, unless a doubt says otherwise, but are taken as open shells only where all four functionals prefer that by 8 kJ/mol or more, since exact exchange favours it. Other singlet molecules are restricted and untested. r²SCAN has no exact exchange, and usually puts barriers too low. Spin–orbit coupling is left out, but for the levels of free O, OH and halogen atoms, which are from separate first-order PBE0 runs in our DFT code.", "thermal_terms": "Ideal gases at 1 bar, of rigid rotors with unscaled harmonic vibrations, each in one conformer. The entropy of modes under about 100 cm⁻¹ is damped by Grimme's formula. All the methods share these terms.", "rates": "Transition-state theory from the free reactants over each saddle, with Eckart's tunnelling. That is in series with their meeting, as hard spheres 5 Å across, and with the products' parting, by detailed balance with such a meeting (or for a single product, with its falling apart at kT/h). They're forward rates, in the limit of high pressure, with any complex in a steady state. An error of 10 kJ/mol changes one eightfold at 300 °C. The shared entropies' error can be tenfold too, and isn't in the spread."}, "known_errors": ["Against measurements on small molecules, ωB97M-V missed three of our five marks. Its reaction enthalpies are off by 7 kJ/mol on average (8%) in 27 cases with no transition metal, which passed, and by 20 (24%) in 14 with one, which missed. Its 16 rates of abstraction are off threefold on average, which passed. Its 12 other rates are off twentyfold, and their changes between like cases by 106%, which missed. The worst are its only two of transition metals: Ti(NMe2)4 with NH3 is ten million times too slow, for no known reason, and Fe(CO)4 with H2, which changes spin, 20,000 times too fast. Its 20 activation energies are off by 7 kJ/mol (42%), which missed. In that order CCSD(T), which lacks that Ti case, is off by 6%, 16%, elevenfold, eightfold and 21%. Four more cases have no calculated rate. Nearly all the rates are of silanes and germanes, and none is of Mo, W, Ru, Rh or Ir, nor of an exchange between centres, a silylation, an addition to an oxo or a transfer of O.", "In 47 random cases with a rate, most of them small, a separate search from other random starts gave one over ten times higher in 1 (2%), by 300,000 times, and over ten times lower in 2.", "DFT refines only the potential's lowest saddle for a stage, unless that fails. "], "molecules": {"Ta((CH3)3CN)(N(CH3)2)3": {"spin": "singlet", "reacting_bonds": ["Ta–N 2.00 Å, order 1.06"], "charges_e": ["Ta +0.67"], "dipole_D": 1.52, "symmetry_number": 3}, "(CH3)3CNH2": {"spin": "singlet", "reacting_bonds": ["H–N 1.02 Å, order 0.99"], "dipole_D": 1.29, "symmetry_number": 1}, "Ta((CH3)3CNH)((CH3)3CN)(N(CH3)2)2": {"spin": "singlet", "reacting_bonds": ["Ta–N 2.02 Å, order 1.06"], "charges_e": ["Ta +0.67"], "dipole_D": 1.51, "symmetry_number": 1}, "HN(CH3)2": {"spin": "singlet", "reacting_bonds": ["H–N 1.01 Å, order 0.98"], "dipole_D": 1.07, "symmetry_number": 1}}, "reaction_enthalpy_at_298_K_kJ_mol": {"ωB97M-V": -3.1, "PW6B95-D3(BJ)": -2.8, "PBE0-D3(BJ)": -1.5, "r²SCAN-D4": 0.2, "range": "3.3 kJ/mol, of values near zero", "signs": "too near zero to tell"}, "of_which_zero_point_kJ_mol": -0.5, "reaction_entropy_at_298_K_J_mol_K": -1.7, "ωB97M-V_reaction_free_energy_at_1_bar_kJ_mol": {"100 °C": -2.0, "200 °C": -1.2, "300 °C": -0.2, "400 °C": 0.8}, "paths": [{"whole_spin": "singlet", "tries": 224, "path": "The lowest found. A lower one may exist.", "stages": [{"saddle_between": "the reactants' complex and the products' complex, by descents on the potential, whose saddle is like this one", "imaginary_mode_cm-1": "1318i", "enthalpy_over_the_free_reactants_at_298_K_kJ_mol": {"ωB97M-V": 9.8, "PW6B95-D3(BJ)": 13.6, "PBE0-D3(BJ)": 7.3, "r²SCAN-D4": 6.7, "range": "6.9 kJ/mol, 74% of their mean size", "signs": "agree"}, "of_which_zero_point_kJ_mol": -5.0, "entropy_at_298_K_J_mol_K": -200.1, "parting": ["Ta–N 2.26 Å, order 0.59", "H–N 1.28 Å, order 0.45"], "forming": ["Ta–N 2.27 Å, order 0.64", "H–N 1.30 Å, order 0.42"], "charge_on_the_first_reactants_atoms_e": -0.01, "structure_Å": "Ta 0.00 0.00 0.00; C -3.13 1.81 -1.19; H -2.70 2.59 -0.53; H -4.15 2.12 -1.46; H -2.52 1.77 -2.10; C -3.12 0.45 -0.48; C -3.96 0.51 0.80; H -5.01 0.77 0.58; H -3.56 1.28 1.49; H -3.94 -0.45 1.33; C -3.69 -0.63 -1.42; H -3.68 -1.61 -0.93; H -4.72 -0.39 -1.71; H -3.08 -0.70 -2.33; N -1.76 0.11 -0.14; C -0.25 2.25 2.17; H 0.19 3.26 2.10; H -0.32 1.98 3.24; H -1.27 2.29 1.75; N 0.54 1.28 1.43; C 1.89 1.16 1.95; H 2.43 2.13 1.92; H 1.90 0.79 2.99; H 2.48 0.46 1.34; C 0.37 0.76 -2.91; H -0.16 1.65 -3.32; H 1.21 0.54 -3.60; H -0.33 -0.08 -2.94; N 0.84 1.00 -1.56; C 1.72 2.14 -1.50; H 2.64 1.98 -2.11; H 1.23 3.06 -1.88; H 2.04 2.35 -0.47; C -0.48 -2.67 -1.85; H -0.18 -3.73 -1.97; H -1.47 -2.65 -1.37; H -0.58 -2.24 -2.86; N 0.48 -1.95 -1.03; C 1.83 -2.05 -1.56; H 2.55 -1.59 -0.85; H 1.95 -1.52 -2.52; H 2.14 -3.10 -1.70; C -1.01 -1.13 3.31; H -1.57 -0.39 2.71; H -1.68 -1.52 4.09; H -0.18 -0.60 3.81; C -0.48 -2.25 2.42; C -1.64 -2.92 1.67; H -2.13 -2.19 1.01; H -1.28 -3.76 1.06; H -2.39 -3.30 2.38; C 0.25 -3.30 3.27; H 1.09 -2.84 3.82; H 0.65 -4.11 2.64; H -0.43 -3.75 4.01; N 0.47 -1.71 1.42; H 1.38 -1.61 1.86; H 0.51 -2.23 0.24"}], "lowest_complexes_found": [{"what": "the products' complex", "enthalpy_over_the_free_reactants_at_298_K_kJ_mol": {"ωB97M-V": -41.7, "PW6B95-D3(BJ)": -35.8, "PBE0-D3(BJ)": -32.6, "r²SCAN-D4": -32.9, "range": "9.1 kJ/mol, 25% of their mean size", "signs": "agree"}, "entropy_at_298_K_J_mol_K": -194.3, "parting": ["Ta–N 2.48 Å, order 0.26", "H–N 2.79 Å, order 0.00"], "forming": ["Ta–N 2.06 Å, order 1.04", "H–N 1.02 Å, order 0.95"], "charge_on_the_first_reactants_atoms_e": 0.08}, {"what": "the reactants' complex", "enthalpy_over_the_free_reactants_at_298_K_kJ_mol": {"ωB97M-V": -41.0, "PW6B95-D3(BJ)": -36.7, "PBE0-D3(BJ)": -36.2, "r²SCAN-D4": -36.9, "range": "4.8 kJ/mol, 13% of their mean size", "signs": "agree"}, "entropy_at_298_K_J_mol_K": -186.2, "parting": ["Ta–N 2.03 Å, order 1.03", "H–N 1.02 Å, order 0.94"], "forming": ["Ta–N 2.46 Å, order 0.29", "H–N 2.71 Å, order 0.00"], "charge_on_the_first_reactants_atoms_e": -0.22}]}], "rates": {"°C": [100, 200, 300, 400], "log10_rate_constant_cm3_per_molecule_and_s": {"ωB97M-V": [-17.8, -17.5, -17.3, -17.1], "PW6B95-D3(BJ)": [-18.4, -18.0, -17.6, -17.4], "PBE0-D3(BJ)": [-17.5, -17.3, -17.1, -16.9], "r²SCAN-D4": [-17.4, -17.2, -17.0, -16.8], "range": [1.0, 0.8, 0.6, 0.6]}, "ωB97M-V_log10_chance_per_collision": [-8.3, -8.0, -7.8, -7.7], "ωB97M-V_limited_at_300_°C_by": "a saddle", "ωB97M-V_tunnelling_factor_at_the_highest_saddle": [2.8, 2.0, 1.7, 1.5]}, "run_times": ["search over shapes, conformers and spins, with the learned potential OrbMol-v2, 2 runs (42 to 48 atoms): 234 to 328 s each on 16 vCPUs (AMD EPYC).", "ωB97X-D3(BJ) relaxations and vibrations, and single points in four functionals, in PySCF, 2 runs (42 to 48 atoms): 6,239 to 7,950 s each on 32 vCPUs (AMD EPYC).", "search over shapes, conformers and spins, with the learned potential OrbMol-v2, 2 runs (10 to 16 atoms): 25 to 31 s each on 4 vCPUs (AMD EPYC).", "ωB97X-D3(BJ) relaxations and vibrations, and single points in four functionals, in PySCF, 2 runs (10 to 16 atoms): 95 to 340 s each on 4 vCPUs (AMD EPYC).", "search for a reaction's path, with the learned potential OrbMol-v2 (58 atoms): 5,484 s on 16 vCPUs (AMD EPYC).", "ωB97X-D3(BJ) saddle search and vibrations, and single points in four functionals, in PySCF (58 atoms): 24,511 s on 32 vCPUs (AMD EPYC).", "ωB97X-D3(BJ) relaxation of a complex, its vibrations, and single points in four functionals, in PySCF, 2 runs (58 atoms): 22,557 to 38,125 s each on 32 vCPUs (AMD EPYC, Intel Xeon).", "search for a reaction's path, with the learned potential OrbMol-v2 (58 atoms): 3,811 s on 32 vCPUs (AMD EPYC)."]}